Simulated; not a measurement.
{"material": "amorphous As₄₃Si₈Se₂₆.₉S₂₂.₁", "family": "chalcogenide glasses", "design": {"Ge": 0, "As": 43, "Sb": 0, "Si": 8, "Ga": 0, "chalcogens": {"Se": 55, "S": 45}}, "nominal_atomic_percent": {"As": 43, "Si": 8, "Se": 26.95, "S": 22.05}, "method": "One small cell of this glass, which a learned potential quenched from the melt. r²SCAN-D3 in the DFT code relaxed the atoms without spin, in a cell whose volume the potential had set, and HSE06 was run on the result. A gap lies between a cell's highest filled and lowest empty levels at Γ. The gap without tail states leaves about four orbitals per hundred atoms out of each band. The formation energy is from the elements' crystals, with no correction. The quench is many orders of magnitude faster than any real melt's, and the glass has no hydrogen or pores, so a deposited film may be denser or lighter. This composition may crystallise or unmix when it is really melted. In tests r²SCAN-D3 lowered the potential's resting cells by 20 to 75 meV/atom, so the potential's structures are approximate.", "check_against_measurements": "None of these values has been checked against measurements.", "atoms_in_the_cell": {"As": 34, "S": 18, "Se": 21, "Si": 6}, "shows_crystalline_order": false, "formation_energy_ev_per_atom": -0.119, "r2scan_gap_ev": 0.736, "r2scan_gap_without_tail_states_ev": 1.93, "hse06_gap_ev": 1.024, "hse06_gap_without_tail_states_ev": 2.445, "relaxation": {"converged": true, "steps": 16, "energy_change_ev": -2.044, "largest_force_left_ev_per_angstrom": 0.054}, "structure_from_the_learned_potential": {"cubic_cell_side_angstrom": 13.251, "positions_angstrom": {"As": [[3.943, 1.476, 7.755], [0.053, 10.912, 5.224], [5.618, 11.062, 5.142], [11.254, 11.28, 8.612], [5.487, 10.155, 11.584], [10.776, 3.251, 0.397], [8.256, 10.066, 7.005], [4.489, 0.129, 11.048], [6.34, 8.194, 7.186], [10.59, 4.573, 7.316], [10.971, 11.621, 5.907], [12.469, 10.143, 0.624], [1.576, 1.974, 10.329], [1.535, 0.935, 8.067], [12.064, 7.9, 13.072], [7.274, 3.942, 13.019], [11.662, 7.371, 4.872], [7.554, 5.536, 8.936], [11.325, 5.644, 3.013], [8.595, 2.556, 1.438], [12.772, 6.227, 9.583], [11.901, 9.78, 11.484], [8.765, 0.625, 6.552], [12.156, 1.317, 1.292], [1.183, 7.578, 12.384], [8.787, 3.373, 8.539], [10.458, 0.207, 11.652], [8.999, 11.359, 4.059], [13.126, 9.004, 3.575], [6.739, 9.395, 0.404], [7.278, 5.732, 2.377], [4.145, 8.891, 8.427], [2.057, 12.901, 11.074], [9.67, 6.703, 8.32]], "S": [[0.468, 9.628, 7.066], [10.183, 2.472, 11.634], [12.489, 0.157, 12.635], [2.568, 4.415, 3.52], [3.557, 10.42, 12.758], [13.247, 6.279, 6.069], [1.914, 12.146, 8.962], [4.413, 0.689, 0.004], [10.038, 12.132, 2.21], [7.85, 2.72, 6.611], [9.726, 8.812, 2.903], [8.531, 3.982, 3.185], [6.589, 5.915, 6.94], [1.409, 1.161, 4.546], [0.042, 5.927, 1.877], [0.738, 5.584, 11.366], [2.557, 11.947, 2.232], [6.423, 11.349, 7.255]], "Se": [[0.856, 9.218, 10.634], [12.176, 3.595, 4.03], [6.247, 11.394, 1.729], [3.46, 3.547, 6.668], [7.82, 0.207, 4.405], [4.915, 8.035, 10.537], [3.358, 11.687, 5.737], [8.9, 9.996, 12.711], [10.543, 6.464, 10.535], [0.995, 2.487, 0.984], [9.059, 10.488, 9.225], [11.233, 0.3, 9.347], [12.393, 3.978, 8.778], [2.117, 8.284, 4.09], [5.538, 8.639, 4.988], [4.679, 1.403, 3.738], [4.015, 2.409, 10.105], [2.942, 6.979, 7.617], [11.069, 0.774, 5.731], [5.532, 4.406, 1.34], [8.411, 6.021, 0.251]], "Si": [[3.03, 13.11, 3.968], [2.969, 2.642, 4.624], [10.192, 10.141, 1.383], [4.207, 11.969, 0.838], [0.667, 4.034, 2.617], [1.384, 7.895, 6.211]]}}, "structure_relaxed_by_dft": {"cubic_cell_side_angstrom": 13.251, "positions_angstrom": {"As": [[3.596, 1.377, 8.001], [0.011, 10.929, 5.537], [5.874, 10.794, 5.056], [11.518, 11.536, 8.836], [5.647, 10.186, 11.454], [10.606, 3.525, 0.601], [8.775, 10.114, 6.996], [3.728, 0.189, 11.21], [6.316, 7.975, 7.441], [10.467, 4.455, 7.11], [10.955, 11.785, 6.143], [12.615, 9.913, 0.417], [0.577, 1.457, 10.106], [1.308, 0.371, 7.956], [12.174, 7.601, 13.007], [7.209, 3.977, 12.742], [11.637, 7.49, 4.956], [7.585, 5.393, 9.009], [11.402, 5.946, 2.959], [8.374, 2.714, 1.344], [12.721, 6.032, 9.456], [12.09, 9.411, 11.312], [8.696, 0.69, 6.491], [11.994, 1.656, 1.556], [1.242, 7.117, 12.317], [8.729, 3.236, 8.382], [10.377, 0.7, 11.76], [9.364, 11.36, 4.102], [13.039, 9.202, 3.756], [6.902, 9.633, 0.327], [7.052, 5.983, 2.002], [4.19, 8.81, 8.461], [1.388, 12.579, 11.132], [9.639, 6.598, 8.205]], "S": [[0.159, 9.531, 7.336], [10.555, 2.953, 11.688], [12.148, 0.21, 13.036], [2.614, 4.426, 3.666], [3.75, 10.685, 12.679], [13.249, 6.279, 6.01], [2.119, 11.819, 9.107], [4.032, 0.935, 0.115], [10.157, 11.933, 2.072], [7.713, 2.704, 6.426], [9.794, 8.562, 2.693], [8.175, 4.25, 2.983], [6.12, 5.733, 7.299], [1.659, 0.933, 4.423], [0.274, 6.17, 2.083], [0.678, 5.218, 11.153], [3.364, 11.62, 2.504], [6.807, 11.246, 7.044]], "Se": [[1.127, 8.899, 10.696], [12.109, 3.765, 3.967], [6.739, 12.016, 0.884], [3.083, 3.403, 6.779], [8.087, 0.136, 4.248], [4.92, 8.024, 10.659], [3.759, 11.75, 5.911], [9.069, 9.823, 12.575], [10.47, 6.255, 10.4], [0.889, 2.658, 1.047], [9.246, 10.944, 9.183], [11.443, 0.651, 9.491], [12.378, 3.878, 8.406], [2.031, 8.62, 4.397], [5.673, 8.375, 5.16], [4.914, 1.565, 3.857], [3.353, 2.406, 10.204], [2.78, 6.965, 7.836], [11.151, 0.937, 5.993], [5.382, 4.618, 0.905], [8.248, 6.117, 13.157]], "Si": [[3.468, 13.071, 4.076], [3.018, 2.583, 4.663], [10.365, 9.937, 1.252], [4.481, 12.206, 0.763], [0.71, 4.182, 2.719], [1.26, 7.923, 6.427]]}}, "run_times": ["a learned potential's quench at 0.5 K/ps in LAMMPS, 4 melts to a run, 4 runs (400 to 401 atoms): 7,707 to 7,886 s each on 4 vCPUs (AMD EPYC).", "a learned potential's quench of 6 small cells in LAMMPS (78 atoms): 260 s on 4 vCPUs (AMD EPYC).", "r²SCAN-D3 relaxation, 6 runs (78 to 80 atoms): 137 to 705 s each on 16 vCPUs (AMD EPYC, Intel Xeon).", "r²SCAN-D3 single point, 6 runs (78 to 80 atoms): 8 to 18 s each on 16 vCPUs (AMD EPYC, Intel Xeon).", "HSE06 single point, 6 runs (78 to 80 atoms): 29 to 44 s each on 16 vCPUs (AMD EPYC, Intel Xeon)."]}